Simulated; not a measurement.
{"formula": "Y6Ru5Ga", "space_group": "Immm", "property": "plasma frequency and Fermi velocity", "method": {"name": "r²SCAN", "program": "The DFT code and BoltzTraP2 26.3.1", "known_error": "In our tests on 28 metals, its plasma frequencies missed the measured ones by 13% in the median and were mostly too high, most of all in the magnets Fe and FeSn, at 1.7 and 2.6 times the measured."}, "notes": ["BoltzTraP2 interpolated the bands from 2800 irreducible k-points. The sums over the Fermi surface are at 300 K, without spin–orbit coupling. The plasma frequency is Drude's, unscreened. All electrons are taken to have one mean free path λ, which isn't calculated. Correlations that make electrons heavier are left out."], "values": {"plasma_frequency_eV": 3.82, "rms_fermi_velocity_1e5_m_per_s": 5.74, "resistivity_times_mean_free_path_1e-16_ohm_m2": 20.2, "lowest_plasma_frequency_eV": 3.47, "highest_plasma_frequency_eV": 4.21, "resistivity_times_mean_free_path_along_best_axis_1e-16_ohm_m2": 17.0, "resistivity_times_mean_free_path_along_worst_axis_1e-16_ohm_m2": 24.4}, "structure": {"cell": {"a": 4.83, "b": 6.871, "c": 14.483}, "sites": [["Y", "4g", 0, 0.2386, 0], ["Y", "8l", 0, 0.2553, 0.3293], ["Ru", "2b", 0, 0.5, 0.5], ["Ru", "4i", 0, 0, 0.1668], ["Ru", "4j", 0.5, 0, 0.336], ["Ga", "2c", 0.5, 0.5, 0]], "relaxed_in": "r²SCAN", "starting_structure": "a guess, made by putting other elements into another crystal's structure, and relaxing or resizing it with learned potentials"}, "ground_state": {"method": "r²SCAN", "program": "dft", "energy_above_hull_meV_per_atom": 22, "magnetic_order": "none"}, "notes_on_the_results": {"notes": ["The plasma frequency is 4.21 eV along b, 3.75 along a and 3.47 along c, with a root mean square of 3.82. On their own k-mesh, these sums have 0.34 states per eV and atom at the Fermi level.", "The resistivity times λ is 17.0 × 10⁻¹⁶ Ω m² along b, 20.5 along a and 24.4 along c, with a harmonic mean of 20.2."]}, "run_times": {"this_property": ["r²SCAN single point with band energies, 11 runs (12 atoms, 192 k-points): from 11 s (bands at 65 k-points) to 36 s (bands at 980 k-points) on 16 vCPUs (AMD EPYC), summing to 4.4 min.", "BoltzTraP2, band interpolation and Boltzmann transport, 5 runs (12 atoms): from 3 s (6 bands, 65 irreducible k-points) to 42 s (7 bands, 2,800 irreducible k-points) on 4 vCPUs (Intel Xeon), summing to 60 s.", "Together these used 74 vCPU-minutes."]}}